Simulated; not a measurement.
{"property": "nucleation of a metal on a surface: a small cluster, flat against heaped", "metal": "Re", "atoms": 6, "substrate": "Ti(0001)", "series": ["Re clusters on Ti(0001), by the number of atoms", "Clusters of 6 atoms on Ti(0001), by the metal", "Clusters of 6 Re atoms, by the substrate"], "slab": "The slab was cut from the bulk crystal, and its lowest 32 atoms are held. Its cell has 64 atoms.", "method": "Plane-wave PAW DFT, with a dipole correction, a 3×3 k-mesh and 0.15 eV of Gaussian smearing, from which the energies are extrapolated to none. PBEsol (cutoff 420 eV) chose the structures. r²SCAN+rVV10 (450 eV) and RPBE (420 eV) relaxed those again wherever they give a value, with no wider search. Each of these has its own lattice constant, with r²SCAN+rVV10's c/a. In the DFT code each final energy had a search for lower electronic states with collinear spins, which doesn't try every magnetic order. There is no spin–orbit, zero-point or thermal term, and no vibrations were calculated. The free atom is in each method's lowest state, which needn't be the real atom's.", "search": "The learned potentials PET-MAD-S v1.6.0 and PET-OMat-S v1.0.0 (with D3) relaxed 260 random, grown and altered starts, and any that split or came within 4.3 Å of its periodic image was dropped. PBEsol at 420 eV on a 2×2 k-mesh shifted off Γ began to relax 20 of their low structures, and went on with 7, of which 3 had the full settings. A potential also chose some of the relaxations' steps, but every structure here ends on DFT's own forces (at most 0.06 eV/Å, or 0.08 in the other relaxed methods).", "definitions": "A cluster is heaped if an atom sits on top of others, or stands over 1.2 Å above one and clearly further from the slab, so an upright one counts. Any other is called flat, and can be tilted, puckered or even three-dimensional. Either may be a saddle. One under which a bond of the slab has parted counts apart, as reacted. Reactions, alloying and defects weren't searched for. But for their difference, the energies are of the lower of flat and heaped, and a positive binding is a gain.", "known_errors": "This method missed our own marks against measurements. In r²SCAN+rVV10, dimers' binding on metals had a median error of 47% (0.09 eV; always guessing the measured median gives 34%), too strong in 6 of 14, with the right sign in 10 of 11 changes over 0.1 eV. Lone atoms' binding, nearly all on metals, had a median error of 26% (0.53 eV; always guessing the measured median gives 15%), too strong in 21 of 26, with the right sign in 48 of 62 changes over 0.1 eV. Whether the flat cluster of six is the lower gave the observed wetting in 50 of 59 pairs, and wrongly said 'wets' in 9 and 'does not wet' in 0, while guessing that metals alone are wetted gets 50. No nitride, silica or passivated face was among these. A search of twice the effort from another seed, on 25 random pairs of this sort, ended over 0.1 eV lower for 8 of 129 structures and as much higher for 1 (by at most 1.2 eV, or 11% of that one's binding against free atoms). It found 6 forms that the first hadn't, and missed 3. With a denser mesh (and a metal one layer thicker) or a wider sheet, the binding per atom of 12 clusters of four against free atoms moved by at most 0.09 eV (2%). Heaped less flat moved by at most 0.11 eV (10% of its mean size), but for one case whose new search missed the lowest heap, by 2.0 eV.", "doubts": ["Some of these results are doubtful; see the notes after them."], "energies_eV": {"heaped less flat, for the whole cluster (positive if flat is lower)": {"PBEsol": 1.16, "r²SCAN+rVV10": 1.31, "RPBE": 1.28}, "binding per atom, against lone adatoms": {"PBEsol": 0.43, "r²SCAN+rVV10": 0.65, "RPBE": 0.39}, "binding of the last atom, against a lone adatom": {"PBEsol": 0.62, "r²SCAN+rVV10": 0.86, "RPBE": 0.53}, "energy per atom over the bulk metal": {"PBEsol": 0.9, "r²SCAN+rVV10": 1.1, "RPBE": 0.76}, "binding per atom, against free atoms": {"PBEsol": 7.89, "r²SCAN+rVV10": 6.86, "RPBE": 6.28}, "binding against two clusters, of 4 and 2 atoms": {"PBEsol": 1.02, "r²SCAN+rVV10": 1.28, "RPBE": 0.95}, "binding against two clusters, of 3 and 3 atoms": {"PBEsol": 1.14, "r²SCAN+rVV10": 1.78, "RPBE": 1.19}}, "agreement_on_the_sign": {"heaped less flat, for the whole cluster (positive if flat is lower)": "all 3 methods agree", "binding per atom, against lone adatoms": "all 3 methods agree"}, "structures_in_PBEsol": {"surface_cell_ang": [[11.6, 0.0], [5.8, 10.05]], "flat": {"shape": "planar", "raised_atoms": 0, "distances_between_neighbours_ang": [2.5, 2.5, 2.51, 2.51, 2.53, 2.54, 2.6, 2.87], "each_atom's_nearest_in_the_slab_ang": ["Ti 2.39, Ti 2.46", "Ti 2.47, Ti 2.56", "Ti 2.39, Ti 2.44", "Ti 2.35, Ti 2.47", "Ti 2.38, Ti 2.47", "Ti 2.45, Ti 2.58"], "heights_over_the_clean_slab's_highest_atom_but_H_ang": [1.77, 2.0, 2.02, 1.8, 1.85, 1.89], "largest_move_of_a_slab_atom_but_H_ang": 0.39, "atoms'_Hirshfeld_moments_muB": [0.0, 0.0, 0.0, 0.0, 0.0, 0.0], "moment_of_the_cell_muB": 11.3, "work_function_eV": 4.47, "binding_within_the_cluster_lifted_off_and_frozen_eV": 21.6, "binding_of_that_frozen_cluster_to_the_slab_eV": 25.73, "distance_to_its_periodic_image_ang": 5.7, "atoms_from_its_middle_ang": ["Re 1.91 -1.64 -0.12", "Re -0.66 -1.36 0.11", "Re 3.00 0.60 0.13", "Re -2.98 -0.35 -0.09", "Re -1.77 1.88 -0.04", "Re 0.51 0.86 0.00"], "nearest_slab_atoms_ang": ["Ti -1.56 -0.12 -1.94", "Ti -3.25 2.18 -1.89", "Ti 3.99 -0.44 -1.78", "Ti 1.19 -0.36 -2.01", "Ti 2.57 2.07 -1.77", "Ti 2.73 -2.96 -2.02", "Ti -0.29 2.33 -1.96", "Ti -0.12 -2.81 -1.81", "Ti -4.59 -0.30 -1.96", "Ti -2.94 -2.61 -1.61", "Ti -1.75 4.57 -1.69", "Ti 5.38 2.12 -1.67"]}, "heaped": {"shape": "three-dimensional", "raised_atoms": 1, "distances_between_neighbours_ang": [2.46, 2.47, 2.48, 2.52, 2.52, 2.6, 2.82, 2.87, 2.97, 3.19], "each_atom's_nearest_in_the_slab_ang": ["Ti 2.40, Ti 2.48, Ti 2.76", "Ti 2.37, Ti 2.48, Ti 2.71", "Ti 2.44, Ti 2.48, Ti 2.77", "Ti 2.49, Ti 2.56, Ti 2.56", "Ti 2.49", "Ti 2.36, Ti 2.48"], "heights_over_the_clean_slab's_highest_atom_but_H_ang": [1.67, 1.71, 1.94, 1.69, 2.75, 1.9], "largest_move_of_a_slab_atom_but_H_ang": 0.4, "atoms'_Hirshfeld_moments_muB": [0.0, 0.0, 0.0, 0.0, 0.0, 0.0], "moment_of_the_cell_muB": 11.1, "work_function_eV": 4.56, "binding_within_the_cluster_lifted_off_and_frozen_eV": 20.84, "binding_of_that_frozen_cluster_to_the_slab_eV": 25.33, "distance_to_its_periodic_image_ang": 6.9, "atoms_from_its_middle_ang": ["Re -1.83 -0.96 -0.27", "Re 1.13 2.20 -0.23", "Re 2.11 -0.83 0.00", "Re 0.26 -2.51 -0.26", "Re 0.04 0.25 0.81", "Re -1.71 1.85 -0.04"], "nearest_slab_atoms_ang": ["Ti -0.85 3.06 -1.88", "Ti 1.91 3.17 -2.24", "Ti -1.09 -2.01 -2.30", "Ti 1.87 -1.94 -2.16", "Ti -2.55 0.63 -2.03", "Ti 3.13 0.74 -1.64", "Ti 0.26 0.37 -1.67", "Ti 0.44 -4.46 -1.92", "Ti -3.95 -1.87 -1.79", "Ti -3.78 3.10 -1.75", "Ti 4.62 -1.70 -1.72"]}}, "lone_adatom": {"binding_against_the_free_atom_eV": {"PBEsol": 7.46, "r²SCAN+rVV10": 6.21, "RPBE": 5.89}, "in_PBEsol": {"each_atom's_nearest_in_the_slab_ang": ["Ti 2.32, Ti 2.32, Ti 2.50"], "heights_over_the_clean_slab's_highest_atom_but_H_ang": [1.53], "largest_move_of_a_slab_atom_but_H_ang": 0.33, "atoms'_Hirshfeld_moments_muB": [0.0], "moment_of_the_cell_muB": 13.1, "work_function_eV": 4.39}}, "free_atom's_unpaired_electrons": {"PBEsol": 5.0, "r²SCAN+rVV10": 5.0, "RPBE": 5.0}, "bulk_metal_cohesive_energy_eV": {"PBEsol": 8.79, "r²SCAN+rVV10": 7.96, "RPBE": 7.04}, "clean_slab_in_PBEsol": {"work_function_eV": 4.47}, "other_runs": "Those of the lone adatom, the clean slab and the other references are in this pair's record of two atoms, and each smaller cluster's in its own.", "notes_on_the_results": {"doubts": ["Under the lone adatom, the slab's own moment changed by -4 μB in PBEsol.", "With 6 Re a learned potential gave a lower structure that came too near its periodic image, such as an endless chain, so a larger cell may hold a lower and longer shape.", "The program questioned the state or energy of the lone adatom in PBEsol (unconfirmed_state), the flat cluster of 5 in PBEsol (unconfirmed_state), the heaped cluster of 5 in PBEsol (unconfirmed_state), the flat cluster in PBEsol (unconfirmed_state), the heaped cluster in PBEsol (unconfirmed_state) and the clean slab in PBEsol (unconfirmed_state).", "The clean slab is magnetic in PBEsol, r²SCAN+rVV10 and RPBE, which may be an artefact, and the energies there include whatever of that magnetism the metal quenches."]}, "run_times": ["search for a cluster's structures on the learned potential PET-MAD-S v1.6.0 (70 atoms): 593 s on 8 vCPUs (AMD EPYC).", "search for a cluster's structures on the learned potential PET-OMat-S v1.0.0 (70 atoms): 509 s on 8 vCPUs (AMD EPYC).", "PBEsol points of a first look at a cluster (first steps chosen on PET-MAD-S v1.6.0, corrected to them), in the DFT code, 12 runs (70 atoms): 23 to 36 s each on one H100.", "PBEsol points of a first look at a cluster (first steps chosen on PET-OMat-S v1.0.0, corrected to them), in the DFT code, 8 runs (70 atoms): 22 to 28 s each on one H100.", "PBEsol points that relax a cluster (first steps chosen on PET-OMat-S v1.0.0, corrected to them), in the DFT code, 4 runs (70 atoms): 21 to 46 s each on one H100.", "PBEsol points that relax a cluster (first steps chosen on PET-MAD-S v1.6.0, corrected to them), in the DFT code, 3 runs (70 atoms): 27 to 60 s each on one H100.", "PBEsol points that relax a cluster, with the search for lower states (first steps chosen on PET-MAD-S v1.6.0, corrected to them), in the DFT code (70 atoms): 81 s on one H100.", "PBEsol points that relax a cluster, with the search for lower states (first steps chosen on PET-OMat-S v1.0.0, corrected to them), in the DFT code, 2 runs (70 atoms): 76 to 82 s each on one H100.", "r²SCAN+rVV10 points that relax a cluster, with the search for lower states (first steps chosen on PET-MAD-S v1.6.0, corrected to them), in the DFT code (70 atoms): 55 s on one H100.", "RPBE points that relax a cluster, with the search for lower states (first steps chosen on PET-MAD-S v1.6.0, corrected to them), in the DFT code (70 atoms): 58 s on one H100.", "PBEsol single points of a cluster lifted off its slab, with the search for lower states, in the DFT code, 2 runs (6 atoms): 18 to 23 s each on one H100.", "r²SCAN+rVV10 points that relax a cluster, with the search for lower states (first steps chosen on PET-OMat-S v1.0.0, corrected to them), in the DFT code (70 atoms): 83 s on one H100.", "RPBE points that relax a cluster, with the search for lower states (first steps chosen on PET-OMat-S v1.0.0, corrected to them), in the DFT code (70 atoms): 50 s on one H100."]}